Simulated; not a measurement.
{"material": "Fm-3m SnTe(100) on P4₂/mnm MgH₂(100)", "family": "junctions of semiconductors and insulators", "design": {"substrate": "MgH2", "film": "SnTe", "fit": 1}, "method": "One abrupt interface between two stoichiometric slabs in vacuum, at 0 K, with the film strained to the substrate. Indices are on the axes of each space group's standard setting. Each crystal was relaxed beforehand in r²SCAN+rVV10 in VASP. The learned potential PET-MAD ranked its faces and endings, and with D3 chose the arrangement, and but for magnetic metals and some other magnets set the film's thinning and inner displacements and each slab's far face, which DFT holds as they are. r²SCAN+rVV10 in our DFT code (PAW, 480 eV, dipole correction) relaxed up to 6 Å on each side of the interface, and the same atoms of each slab alone, for up to three pairs of endings. The values are those of the pair with the highest work of separation less the cost of its two cuts, which is the potential's less what the bare slabs gain in DFT. Band edges are those of the unstrained bulk crystals in HSE06, plus any spin–orbit shift, lined up by the atoms' potentials in each slab's middle, and followed to the interface along any field there. The spin–orbit shifts of SnTe are HSE06's own, on that build. They're how far the whole zone's edges move, against the mean potential, when the coupling is turned on.", "check_against_measurements": {"summary": "The valence offsets were compared with published measurements on 103 pairs, whatever face was measured, and the conduction offsets on 40, many of them derived from measured gaps. They were 0.91 and 0.93 eV off (root mean square). Half of the valence offsets were within 0.38 eV, but 19 missed by over 1 eV, and the worst by 3.9 eV. Sorted afterwards, those with a face that is said to be made neutral by a partly filled plane, or with a warning of a field, did no better than predicting no change, and those with a gap of over 6 eV were about 1.2 eV off. The work and the dipole are unchecked. About a fifth of the library was added after this comparison: most of its magnets, ordered alloys and semimetals, every crystal of over 24 atoms, and those with Pr, Nd or a noble gas.", "properties": {"valence offset": {"bar": "missed, with a mean error in a change of 0.92 eV, against a bar of 0.35 and 1.76 for predicting no change", "least_change_taken_as_resolved": "0.95 eV"}, "conduction offset": {"bar": "missed, with a mean error in a change of 0.70 eV, against a bar of 0.35 and 1.42 for predicting no change", "least_change_taken_as_resolved": "0.95 eV"}}}, "known_limit": "Our DFT code often warns that a k-mesh, which is shifted off Γ, lacks the crystal's symmetry. For 107 bulk crystals with that warning, the HSE06 gaps were within 0.1 eV of VASP's. Its effect on the slabs is untested.", "warnings": ["Nothing tests how far the two crystals would react in time, or whether this interface could be grown. Other faces, endings or oxygen contents can give very different values."], "caution": "Some of these results are doubtful; see the notes after them.", "substrate": {"formula": "MgH2", "space_group": "P4_2/mnm", "lattice_lengths_A": [4.468, 4.468, 2.988], "face": "(100)", "cells_in_the_ending": 1, "outer_planes_before_relaxing": "H, Mg at 0.9 Å, H at 1.7 Å, H at 2.2 Å", "on_the_relaxed_bare_face": "each element's outermost atom lies at a depth of 0.0 Å for H and 1.0 Å for Mg", "hse06_gap_eV": 4.86, "r2scan_rvv10_gap_without_spin_orbit_coupling_eV": 4.37, "spin_orbit_coupling_included": false, "bare_ionisation_energy_eV": 7.31, "bare_electron_affinity_eV": 2.45}, "film": {"formula": "SnTe", "space_group": "Fm-3m", "lattice_lengths_A": [6.337, 6.337, 6.337], "face": "(100)", "cells_in_the_ending": 1, "outer_planes_before_relaxing": "SnTe, SnTe at 3.2 Å", "on_the_relaxed_bare_face": "each element's outermost atom lies at a depth of 0.0 Å for Te and 0.1 Å for Sn", "note": "The lattice lengths are the unstrained crystal's, and the bare levels the strained film's.", "hse06_gap_eV": null, "r2scan_rvv10_gap_without_spin_orbit_coupling_eV": 0.06, "spin_orbit_coupling_included": true, "bare_ionisation_energy_eV": null, "bare_electron_affinity_eV": null}, "fit": "2 cells of SnTe(100) on 3 of MgH₂(100), with [011] along [010], in 40.0 Å² and 109 atoms; the film is strained by +0.0% and −0.3% in the plane and +0.2% along its normal", "values": {"valence_offset_eV": null, "conduction_offset_eV": null, "work_of_separation_J_per_m2": 0.45, "shortest_distance_across_A": 2.14, "interface_dipole_eV": -0.02, "alignment": null}, "standard_errors": {}, "definitions": {"valence_offset_eV": "The film's valence edge less the substrate's.", "conduction_offset_eV": "The film's conduction edge less the substrate's.", "work_of_separation_J_per_m2": "The energy to part the interface into two relaxed slabs, with the film still strained.", "shortest_distance_across_A": "The shortest distance between an atom of the substrate and one of the film.", "interface_dipole_eV": "How far joining raises the film's levels against the substrate's, from where a common vacuum level puts them."}, "search": ["the learned potential PET-MAD, with D3's dispersion, relaxed 32 placings, and has a work of separation of 0.53 J/m² for this one", "MgH₂ ends, before relaxing and in one cell of its face, in H, Mg at 0.9 Å, H at 1.7 Å, H at 2.2 Å", "SnTe ends, before relaxing and in one cell of its face, in SnTe, SnTe at 3.2 Å"], "other_endings": [], "bonding": "shortest distance across 2.14 Å (Sn–H, the film's atom first); contacts within 1.17 times their covalent radii and 0.7 Å of both atoms' shortest: Te–Mg 5.0 per nm² at 3.05–3.09 Å", "structure": {"cell_A": [[0.0, 4.468, 0.0], [-8.963, 0.0, 0.0], [0.0, 0.0, 53.76]], "symbols": "H Mg H H Mg H H Mg H H Mg H H Mg H H Mg H H Mg H H Mg H H Mg H H Mg H H Mg H H Mg H H Mg H H Mg H H Mg H H Mg H H Mg H H Mg H H Mg H H Mg H H Mg H H Mg H H Mg H H Mg H H Mg H H Mg H H Mg H Sn Te Sn Te Sn Te Sn Te Sn Te Sn Te Sn Te Sn Te Sn Te Sn Te Sn Te Sn Te Sn Te Sn Te", "substrate_atoms": 81, "positions_from_the_learned_potential_A": [[-4.49, 0.66, 6.53], [-5.98, 0.1, 7.5], [-4.48, 3.49, 8.33], [-5.97, 1.29, 8.96], [-4.48, 2.23, 9.77], [-5.97, 3.11, 10.64], [-4.48, 0.88, 11.14], [-5.98, 0.0, 11.99], [-4.48, 3.6, 12.86], [-5.98, 1.36, 13.35], [-4.48, 2.23, 14.23], [-5.98, 3.11, 15.1], [-4.48, 0.87, 15.59], [-5.98, 0.0, 16.46], [-4.48, 3.6, 17.33], [-5.98, 1.36, 17.82], [-4.48, 2.23, 18.69], [-5.98, 3.11, 19.57], [-4.48, 0.87, 20.06], [-5.97, 4.45, 20.89], [-4.46, 3.56, 21.73], [-5.97, 1.26, 22.33], [-4.45, 2.23, 23.07], [-5.96, 3.17, 23.74], [-4.47, 1.02, 24.59], [-6.0, 4.45, 25.02], [-4.7, 3.53, 26.08], [-1.5, 0.66, 6.53], [-2.99, 0.1, 7.5], [-1.5, 3.49, 8.33], [-2.99, 1.29, 8.96], [-1.49, 2.23, 9.77], [-2.99, 3.11, 10.64], [-1.49, 0.88, 11.14], [-2.99, 0.0, 11.99], [-1.49, 3.6, 12.86], [-2.99, 1.36, 13.35], [-1.49, 2.23, 14.23], [-2.99, 3.11, 15.1], [-1.49, 0.87, 15.59], [-2.99, 0.0, 16.46], [-1.49, 3.6, 17.33], [-2.99, 1.36, 17.82], [-1.49, 2.23, 18.69], [-2.99, 3.11, 19.57], [-1.49, 0.87, 20.06], [-2.98, 4.46, 20.9], [-1.5, 3.55, 21.77], [-2.96, 1.3, 22.34], [-1.49, 2.24, 23.18], [-3.0, 3.18, 24.01], [-1.49, 1.0, 24.76], [-3.03, 4.44, 25.45], [-1.45, 3.52, 26.31], [-7.47, 0.66, 6.53], [-0.0, 0.1, 7.5], [-7.47, 3.49, 8.33], [-8.96, 1.29, 8.96], [-7.47, 2.23, 9.77], [-8.96, 3.11, 10.64], [-7.47, 0.88, 11.14], [0.0, 0.0, 11.99], [-7.47, 3.6, 12.86], [0.0, 1.36, 13.35], [-7.47, 2.23, 14.23], [0.0, 3.11, 15.1], [-7.47, 0.87, 15.59], [0.0, 0.0, 16.46], [-7.47, 3.6, 17.33], [0.0, 1.36, 17.82], [-7.47, 2.23, 18.69], [0.0, 3.11, 19.57], [-7.47, 0.87, 20.06], [-0.01, 4.46, 20.9], [-7.49, 3.56, 21.72], [-0.03, 1.31, 22.32], [-7.49, 2.25, 23.06], [-0.01, 3.2, 23.95], [-7.49, 1.06, 24.55], [-8.89, 4.44, 25.41], [-7.3, 3.54, 26.0], [-1.35, 3.27, 47.12], [-8.08, 1.01, 47.23], [-8.08, 1.02, 44.2], [-1.37, 3.24, 44.14], [-1.35, 3.25, 40.91], [-8.07, 1.02, 40.91], [-8.07, 1.02, 37.73], [-1.35, 3.25, 37.73], [-1.35, 3.25, 34.55], [-8.07, 1.02, 34.55], [-8.07, 1.06, 31.35], [-1.36, 3.27, 31.52], [-1.34, 3.34, 28.36], [-8.23, 1.19, 28.14], [-5.83, 3.27, 47.12], [-3.6, 1.01, 47.23], [-3.6, 1.02, 44.2], [-5.85, 3.24, 44.14], [-5.83, 3.25, 40.91], [-3.59, 1.02, 40.91], [-3.59, 1.02, 37.73], [-5.83, 3.25, 37.73], [-5.83, 3.25, 34.55], [-3.59, 1.02, 34.55], [-3.61, 1.05, 31.4], [-5.85, 3.27, 31.32], [-5.75, 3.33, 28.01], [-3.62, 1.18, 28.16]], "relaxed_positions_A": [[-4.49, 0.66, 6.53], [-5.98, 0.1, 7.5], [-4.48, 3.49, 8.33], [-5.97, 1.29, 8.96], [-4.48, 2.23, 9.77], [-5.97, 3.11, 10.64], [-4.48, 0.88, 11.14], [-5.98, 0.0, 11.99], [-4.48, 3.6, 12.86], [-5.98, 1.36, 13.35], [-4.48, 2.23, 14.23], [-5.98, 3.11, 15.1], [-4.48, 0.87, 15.59], [-5.98, 0.0, 16.46], [-4.48, 3.6, 17.33], [-5.98, 1.36, 17.82], [-4.48, 2.23, 18.69], [-5.98, 3.11, 19.57], [-4.48, 0.87, 20.06], [-5.97, 4.45, 20.92], [-4.46, 3.55, 21.76], [-5.97, 1.3, 22.32], [-4.46, 2.23, 23.14], [-5.96, 3.18, 23.79], [-4.49, 0.99, 24.63], [-6.0, 4.4, 25.16], [-4.66, 3.51, 26.17], [-1.5, 0.66, 6.53], [-2.99, 0.1, 7.5], [-1.5, 3.49, 8.33], [-2.99, 1.29, 8.96], [-1.49, 2.23, 9.77], [-2.99, 3.11, 10.64], [-1.49, 0.88, 11.14], [-2.99, 0.0, 11.99], [-1.49, 3.6, 12.86], [-2.99, 1.36, 13.35], [-1.49, 2.23, 14.23], [-2.99, 3.11, 15.1], [-1.49, 0.87, 15.59], [-2.99, 0.0, 16.46], [-1.49, 3.6, 17.33], [-2.99, 1.36, 17.82], [-1.49, 2.23, 18.69], [-2.99, 3.11, 19.57], [-1.49, 0.87, 20.06], [-2.98, 4.46, 20.93], [-1.5, 3.55, 21.79], [-2.96, 1.32, 22.35], [-1.5, 2.24, 23.23], [-2.99, 3.17, 24.04], [-1.5, 0.98, 24.77], [-3.04, 4.42, 25.53], [-1.45, 3.54, 26.35], [-7.47, 0.66, 6.53], [-0.0, 0.1, 7.5], [-7.47, 3.49, 8.33], [-8.96, 1.29, 8.96], [-7.47, 2.23, 9.77], [-8.96, 3.11, 10.64], [-7.47, 0.88, 11.14], [0.0, 0.0, 11.99], [-7.47, 3.6, 12.86], [0.0, 1.36, 13.35], [-7.47, 2.23, 14.23], [0.0, 3.11, 15.1], [-7.47, 0.87, 15.59], [0.0, 0.0, 16.46], [-7.47, 3.6, 17.33], [0.0, 1.36, 17.82], [-7.47, 2.23, 18.69], [0.0, 3.11, 19.57], [-7.47, 0.87, 20.06], [-0.01, 4.46, 20.93], [-7.48, 3.55, 21.75], [-0.03, 1.33, 22.33], [-7.49, 2.25, 23.14], [-0.02, 3.2, 23.98], [-7.47, 1.01, 24.58], [-8.89, 4.43, 25.47], [-7.35, 3.48, 26.03], [-1.37, 3.34, 47.22], [-8.1, 1.08, 47.32], [-8.1, 1.09, 44.3], [-1.39, 3.31, 44.23], [-1.37, 3.32, 41.0], [-8.09, 1.09, 41.0], [-8.09, 1.09, 37.83], [-1.37, 3.32, 37.83], [-1.37, 3.32, 34.65], [-8.09, 1.09, 34.65], [-8.07, 1.06, 31.47], [-1.37, 3.33, 31.59], [-1.29, 3.32, 28.47], [-8.15, 1.15, 28.23], [-5.85, 3.34, 47.22], [-3.62, 1.08, 47.32], [-3.62, 1.09, 44.3], [-5.87, 3.31, 44.23], [-5.85, 3.32, 41.0], [-3.61, 1.09, 41.0], [-3.61, 1.09, 37.83], [-5.85, 3.32, 37.83], [-5.85, 3.32, 34.65], [-3.61, 1.09, 34.65], [-3.59, 1.06, 31.5], [-5.84, 3.33, 31.4], [-5.72, 3.32, 28.24], [-3.57, 1.15, 28.28]], "largest_force_eV_per_A": 0.048}, "notes_on_the_results": {"warnings": ["Over the whole zone, and with spin–orbit coupling, HSE06 leaves SnTe next to no gap, so it has no band edges to line up."], "why_null": "Values of hse06_gap_eV, bare_ionisation_energy_eV, bare_electron_affinity_eV, valence_offset_eV, conduction_offset_eV and alignment that aren't known to be sound are left out."}, "run_times": ["structure search with the learned potential PET-MAD and D3 (109 atoms): 142 s on 16 vCPUs (Intel Xeon).", "r²SCAN+rVV10 potentials and edges of a bulk crystal in our DFT code, 2 runs (2 to 6 atoms): 4 s each on 16 vCPUs (AMD EPYC).", "HSE06 band edges of a bulk crystal in our DFT code, 2 runs (2 to 6 atoms): 4 s each on 16 vCPUs (AMD EPYC).", "r²SCAN+rVV10 relaxation of a slab in our DFT code, 3 runs (28 to 109 atoms): 21 to 301 s each on 16 vCPUs (AMD EPYC, Intel Xeon).", "r²SCAN+rVV10 single point of a slab in our DFT code, 3 runs (28 to 109 atoms): 55 to 179 s each on 16 vCPUs (Intel Xeon).", "HSE06 band edges of MgH₂, at listed points and over the zone, in our DFT code (6 atoms): 6 s on 16 vCPUs (AMD EPYC).", "HSE06 band edges of SnTe, at listed points and over the zone, in our DFT code (2 atoms): 7 s on 16 vCPUs (AMD EPYC).", "HSE06 band edges of SnTe over the zone, without and with spin–orbit coupling, each started from r²SCAN, in our DFT code (2 atoms): 16 s on 16 vCPUs (Intel Xeon)."]}